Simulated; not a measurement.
{"property": "local vibrational modes of a defect", "host": "zinc-blende GaP", "formula": "GaP", "defect": "N on a site of P paired with a vacancy of Ga", "symbol": "N_P–v_Ga", "charge": "-1", "space_group_of_the_host": "F-43m", "series": ["Local modes of N on a site of P paired with another defect, in zinc-blende GaP", "Local modes of N_P–v_Ga in zinc-blende GaP, by charge", "Local modes of N_P–v_Ga(-1) across hosts"], "method": "Every value is calculated by DFT, and not measured, in the plane-wave PAW program VASP 6.6.1, and is in the meta-GGA r²SCAN unless it's under another method's name. The cell has 64 sites, on the lattice of r²SCAN in our DFT code, with a shifted 2×2×2 k-mesh, a cutoff of 500 eV and the PAW files Ga_d_GW, N_GW_new and P_GW. Its charge has a uniform background, and its forces no correction for that. Each run began with a rough one in PBEsol, from neutral atoms, whose mismatch in charge can set off a BRMIX warning there. The form and spin that it starts from were the lowest at this charge in HSE06, in a search of many sites, shapes and spins in our DFT code, on an earlier build, in which this charge is stable for some Fermi levels. That leaves out states whose carrier spreads into the host's bands. Such a search misses a lower form in about 4% of cases. r²SCAN relaxed that start, and moved the light atom (N#1) by ±0.02 Å along three axes. The other force constants began as the perfect supercell's in r²SCAN, with guessed springs for new bonds. Those that a local mode needs were then calculated, by further moves along it, until at least 95% of it lay along calculated moves. That analysis is by our own code. To compare methods, r²SCAN, the screened hybrid HSE06 and the GGAs PBEsol and RPBE were each set to relax the defect in a cell of 64 sites with one k-point, and to move it there along the highest of those modes, up to three (only the highest of a degenerate set), allowing for a small change in their shape. All keep that one lattice. Each method's own would change its values. There is no dispersion term, spin–orbit coupling, temperature or zero-point expansion of the lattice.", "lab_check": "For modes of heavier atoms, r²SCAN passed a check against 45 measured lines in semiconductors, with none in an oxide. It found no mode for one. Its harmonic values of the rest were 2.0% off on average and 9% at worst, and its changes between defects in one host were 8% off, with the right sign in 269 of the 270 that were over 3%. HSE06 was about 2% off, and PBEsol and RPBE 3 to 4% too low. Over both H and heavier atoms, 45 isotope shifts were 4.6% off. Most of the measured lines were read in abstracts, reviews and tables, and no mode in a gap of the host's bands was among them.", "known_error": "No larger cell was tried in this host. In silicon, a cell of this size with this k-mesh mostly gave wavenumbers up to 3% lower than one of 216 sites, and another structure for H beside Pt or Ag. Harder PAW files at 950 eV changed 115 defects' modes by 0.5% on average and 7% at most. Moving every atom changed three defects' by at most 0.2%. A mode near a band's edge can count as local in one cell and not in another, and one can be missed if it's weakly localised, above all in a gap, or if it lies mostly on a displaced neighbour. Under 1,000 cm⁻¹ HSE06's values, which come from its forces, are now and then rough. ", "definitions": "A local mode here lies outside the perfect crystal's phonon bands (over 1% above their top, or in a gap and 2.5% clear of them), and has at least 30% of its kinetic energy on the light atoms and their neighbours. The defect's other atoms may have modes of their own, which are given apart, and only where they were calculated and lie over 2% above the bands. The point group is that of the atoms within about 3 Å of the defect, to 0.05 Å. Modes that it makes degenerate are given as one, at their mean, since the cell's shape and its k-points can split them, and can lower the point group too. Wavenumbers are harmonic unless they're called anharmonic, and are for each element's commonest isotope. Whether a mode shows in infrared absorption or Raman scattering isn't calculated. A light atom's force constants and own wavenumbers are with every other atom held, along its three principal axes, and aren't lines of a spectrum. Its quartiles are those of the wavenumbers among which its kinetic energy along that axis is shared once all atoms move. Inside the host's bands these are rough, since they rest mostly on the perfect crystal's force constants, and are no sharp lines. A small v is a vacancy.", "notes": ["A light atom's bond is 1.1% off that of the search, whose cell had 216 sites, so this cell may be too small for it."], "structure_in_r²SCAN": {"shape": "One N lies 0.44 Å from a 4-fold site of P, with 3 Ga at 1.93 Å. A 4-fold site of Ga is empty, 2.80 Å from the N.", "point_group": "C3v", "atoms_Å": {"N#1": "0.000 0.000 0.000", "Ga#2": "-0.961 -1.366 -0.960", "Ga#3": "-0.960 0.960 1.366", "Ga#4": "1.366 0.960 -0.960", "P#5": "0.356 -2.940 2.941", "P#6": "2.941 -2.941 0.355", "P#7": "2.941 -0.354 2.940"}, "largest_force_left_eV/Å": 0.004}, "electrons_in_r²SCAN": {"net_spin_μB": 2, "moments_in_the_atoms'_spheres_μB": {"N#1": 0.11, "P#5": 0.22, "P#6": 0.22, "P#7": 0.22}, "least_gap_within_one_spin_at_the_k_point_eV": 0.27, "energies_of_other_net_spins_above_it_unrelaxed_with_64_sites_and_one_k_point_eV": {"0 μB, with every electron paired (opposed spins weren't tried, and may lie lower)": 0.33, "4 μB": 2.3}}, "top_of_the_host's_phonon_bands_in_r²SCAN": "398 cm⁻¹, from the force constants of a perfect cell of 216 sites. Those lack the long-range field of the longest longitudinal optical waves, which may lie higher, or in a gap. Without that field a gap among the optical bands can also close, and a mode in it then isn't listed.", "local_modes": [{"r²SCAN_wavenumber_cm⁻¹": 630, "degeneracy": 2, "split_in_this_cell_into_cm⁻¹": [630, 630], "lies": "58% above the host's phonon bands", "shares_of_its_kinetic_energy": {"N#1": 0.92, "Ga#2": 0.03, "Ga#3": 0.03, "Ga#4": 0.03}, "isotopes_in_r²SCAN": [{"change": "¹⁵N in place of ¹⁴N at N#1", "wavenumber_cm⁻¹": 610, "shift_cm⁻¹": -19.5}], "by_method_with_64_sites_and_one_k_point_cm⁻¹": {"r²SCAN": 652, "HSE06": 661, "PBEsol": 640, "RPBE": 625}, "methods'_range_as_%_of_their_mean": 5.6}, {"r²SCAN_wavenumber_cm⁻¹": 299, "degeneracy": 1, "lies": "in the gap between the host's phonon bands, from 255 to 329 cm⁻¹", "shares_of_its_kinetic_energy": {"N#1": 0.52, "Ga#2": 0.07, "Ga#3": 0.07, "Ga#4": 0.07}, "moves_for_a_longest_of_1": {"N#1": "0.58 -0.58 0.58", "Ga#2": "-0.11 -0.06 -0.11", "Ga#3": "-0.11 0.11 0.06", "Ga#4": "0.06 0.11 -0.11"}, "changes_of_bonds_with_those_moves": {"N#1–Ga#4": 0.32, "N#1–Ga#2": 0.32, "N#1–Ga#3": 0.32}, "direction_of_N#1's_move": "0° from a ⟨111⟩ direction", "isotopes_in_r²SCAN": [{"change": "¹⁵N in place of ¹⁴N at N#1", "wavenumber_cm⁻¹": 294, "shift_cm⁻¹": -5.2}], "by_method_with_64_sites_and_one_k_point_cm⁻¹": {"r²SCAN": 310, "HSE06": 306, "PBEsol": 290, "RPBE": 291}, "methods'_range_as_%_of_their_mean": 6.9}], "light_atoms_in_r²SCAN": [{"atom": "N#1", "neighbours_Å": {"Ga#4": 1.926, "Ga#2": 1.926, "Ga#3": 1.926}, "principal_axes": [{"axis": "0.82 0.44 -0.37", "force_constant_eV/Å²": 18.8, "own_wavenumber_cm⁻¹": 605, "quartiles_cm⁻¹": [630, 630, 630]}, {"axis": "-0.04 0.68 0.73", "force_constant_eV/Å²": 18.8, "own_wavenumber_cm⁻¹": 605, "quartiles_cm⁻¹": [630, 630, 630]}, {"axis": "-0.58 0.58 -0.58", "force_constant_eV/Å²": 3.9, "own_wavenumber_cm⁻¹": 275, "quartiles_cm⁻¹": [210, 300, 300]}]}], "bonds_by_method_with_64_sites_and_one_k_point_Å": {"mean from N#1 to Ga#4, Ga#2 and Ga#3": {"r²SCAN": 1.913, "HSE06": 1.904, "PBEsol": 1.907, "RPBE": 1.924}}, "host_crystal": {"primitive_cell_Å": ["2.7260 -2.7260 0.0000", "-2.7260 0.0000 -2.7260", "2.7260 2.7260 0.0000"], "supercell_matrices": {"64 sites": [[-2, -4, -2], [-2, 0, 2], [-2, 0, -2]]}}, "run_times": ["r²SCAN relaxation, force constants and local modes, in VASP, in the small cell, on a 2×2×2 k-mesh (63 atoms): 5,464 s on 32 vCPUs (AMD EPYC).", "r²SCAN relaxation and displacements, in VASP, in the small cell (63 atoms): 1,525 s on 16 vCPUs (Intel Xeon).", "HSE06 relaxation and displacements, in VASP, in the small cell (63 atoms): 3,286 s on 32 vCPUs (AMD EPYC).", "PBEsol relaxation and displacements, in VASP, in the small cell (63 atoms): 772 s on 16 vCPUs (Intel Xeon).", "RPBE relaxation and displacements, in VASP, in the small cell (63 atoms): 842 s on 16 vCPUs (AMD EPYC).", "r²SCAN single point at another spin, in VASP, in the small cell, 2 runs (63 atoms): 262 to 659 s each on 16 vCPUs (AMD EPYC)."]}